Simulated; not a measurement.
{"property": "how strain changes a point defect's energies", "host": "fluorite-type CaF2", "formula": "CaF2", "defect": "Y on a site of Ca paired with a vacancy of Ca", "symbol": "Y_Ca–v_Ca", "method": "Plane-wave PAW DFT, in a supercell of 120 sites with one k-point away from Γ, Gaussian smearing of 0.01 eV and no symmetry, at 0 K and without vibrations, dispersion or spin–orbit coupling. Each charge starts from its own lowest site, structure and spin, which a search of many sites, rebonded shapes and random moves had found in r²SCAN and HSE06, without strain and with an older build. HSE06 relaxed the atoms to 0.005 eV/Å without strain, and to 0.01 at each strain of the series. DD-r²SCAN, r²SCAN and HSEsol each moved the atoms again, without strain. Each method has its own lattice and elastic constants, and its cutoff's middle is 510 eV in HSE06, 570 eV in DD-r²SCAN, 570 eV in r²SCAN and 570 eV in HSEsol. DD-r²SCAN is a dielectric-dependent global hybrid on r²SCAN, whose 45.6% of exact exchange is the inverse of r²SCAN's optical permittivity. G₀W₀ gives only the slope of the host's gap, on r²SCAN's orbitals and lattice and among 4×4×4 k-points. Each relaxed cell was searched for lower electronic states, with an open shell's net spin held. A strained one starts from the unstrained structure and magnetic order, so another form may come lower under strain. Dipoles come from the stress less the perfect supercell's, averaged over the defect's own symmetry. Charged formation energies have Kumagai and Oba's correction, with r²SCAN's static permittivity and its slope in the strain. Their dipoles take the band edge's own slope, in place of the program's estimated offset.", "known_error": "Against measurements, and as a share of their mean size, HSE06 missed the volumes of 12 dopants in Si, Ge, GaAs and diamond by 20% on average, the pressure shifts of 16 levels in Si, Ge, GaAs and InP by 19%, and the traceless dipoles of 6 defects in Si and diamond by 26%, with every clear sign right. Most of those levels' shifts are largely the band's own. No other host was checked, and so no oxide or nitride.", "definitions": "Strain and stress are positive in tension. The conventional cell's a lies along x and its b in the plane of x and y, and tensors are listed as xx, yy, zz, yz, xz and xy. The elastic dipole is minus the formation energy's slope in the strain, with the atoms' chemical potentials fixed. The relaxation volume is that energy's slope in the pressure, where 1 Å³ is 6.24 meV/GPa. It's the crystal's change of volume at a fixed number of sites. An atom's listed neighbours are only its nearest, and may leave out bonds that are over about a tenth longer. So these volumes and the series leave out the new site that a vacancy's atom may take elsewhere, which its formation volume and enthalpy would include. A charged defect's values depend on where its electrons go, and have the Fermi level tied to the valence band's top unless they name the conduction band. Where a strain splits either edge, dipoles and slopes take its mean, while the series takes the highest valence state and the lowest conduction one. Under biaxial strain the crystal is a film on the named plane with a free face, and under uniaxial stress a bar along the named direction with free sides, both by linear elasticity. Slopes are for the printed orientation under each equivalent plane or direction. The series takes at each sign the one that lowers the energy most, as if the defect could turn. Each charge is oriented and turned by itself, so the difference of two charges' printed slopes needn't be a level's.", "notes": ["By the search it can also take the charge +1, at which it wasn't strained.", "All the methods share a supercell and k-point that needn't have the host's symmetry. Where an unpaired electron has nearly equal orbitals to choose from, that can pick one or turn the dipole.", "DD-r²SCAN has no value for the charge 0, since an atom moved 0.41 Å from HSE06's structure."], "host_crystal": {"space_group": "Fm-3m", "a_b_c_Å": {"HSE06": [5.468, 5.468, 5.468], "DD-r²SCAN": [5.404, 5.404, 5.404], "r²SCAN": [5.438, 5.438, 5.438], "HSEsol": [5.399, 5.399, 5.399]}, "volume_per_atom_Å3": {"HSE06": 13.62, "DD-r²SCAN": 13.15, "r²SCAN": 13.4, "HSEsol": 13.12}, "bulk_modulus_GPa": {"HSE06": 83, "DD-r²SCAN": 95, "r²SCAN": 89, "HSEsol": 91}, "elastic_constants_in_HSE06_GPa": {"C11": 165, "C12": 43, "C44": 32}, "band_gap_eV": {"HSE06": 9.34, "DD-r²SCAN": 12.89, "r²SCAN": 8.03, "HSEsol": 9.43}, "gap_under_pressure_meV_per_GPa": {"HSE06": 76.0, "DD-r²SCAN": 70.9, "r²SCAN": 67.1, "HSEsol": 69.1, "G₀W₀": 65.9}, "dipole_to_add_per_unit_charge_for_the_conduction_band_in_HSE06_eV": [6.3, 6.3, 6.3, 0.0, 0.0, 0.0]}, "states": [{"charge": 0, "net_spin_μB": 1, "structure_in_HSE06": {"point_group_within_0.04_Å": "m", "in_words": "One Y has 8 F at 2.19 to 2.32 Å, and lies on a site of Ca, which in the perfect crystal has 8 neighbours at a mean 2.37 Å. A site of Ca, which in the perfect crystal has 8 neighbours at a mean 2.37 Å, is empty, with 1 F at 2.00 Å, 1 F at 2.23 Å and 6 F at 2.61 to 2.65 Å from its middle. The host's other largest moves are F by 0.56 Å. The largest moments, in μB, are 0.53 on F and 0.44 on F.", "nearest_atoms_Å": ["Y -1.36 -1.35 0.01", "F 2.65 2.64 0.81", "F -0.19 -0.18 -1.43", "F -0.18 -0.19 1.44", "F 2.71 2.72 -1.14", "F -2.77 -0.07 1.31", "F -2.77 -0.07 -1.30", "F -2.71 -2.69 1.32", "F -0.08 -2.78 1.31", "F -0.07 -2.77 -1.30", "F -2.70 -2.70 -1.32", "F 2.86 -0.17 -1.52", "F -0.17 2.87 1.52", "F 2.87 -0.17 1.53", "F -0.18 2.88 -1.55"]}, "Bader_charges_and_volumes_in_HSE06": "Y +2.44 e and 11.9 Å³; the perfect host's Ca +1.71 e and 11.4 Å³; the perfect host's F -0.86 e and 14.6 Å³", "elastic_dipole_eV": {"HSE06": [4.9, 4.9, -0.1, -0.2, -0.2, -0.1], "r²SCAN": [4.6, 4.6, -1.0, 0.0, 0.0, -0.1], "HSEsol": [4.9, 4.9, -0.4, -0.1, -0.1, -0.1]}, "relaxation_volume_Å3": {"HSE06": 6.2, "r²SCAN": 4.9, "HSEsol": 5.5}, "slopes_of_the_formation_energy": {"meV_per_%_of_biaxial_strain": {"(0 0 1)": {"HSE06": -98, "r²SCAN": -98, "HSEsol": -101}, "(0 1 0), (1 0 0)": {"HSE06": -22, "r²SCAN": -10, "HSEsol": -18}}, "meV_per_%_of_strain_under_uniaxial_stress": {"[1 1 0]": {"HSE06": -24, "r²SCAN": -24, "HSEsol": -26}, "[1 -1 0]": {"HSE06": -26, "r²SCAN": -28, "HSEsol": -28}, "[1 0 -1], [0 1 -1]": {"HSE06": -8, "r²SCAN": -3, "HSEsol": -6}, "[0 1 1], [1 0 1]": {"HSE06": -3, "r²SCAN": -2, "HSEsol": -3}}}}, {"charge": -1, "net_spin_μB": 0, "structure_in_HSE06": {"point_group_within_0.1_Å": "mm2", "in_words": "One Y has 8 F at 2.19 to 2.31 Å, and lies on a site of Ca, which in the perfect crystal has 8 neighbours at a mean 2.37 Å. A site of Ca, which in the perfect crystal has 8 neighbours at a mean 2.37 Å, is empty, with 8 F at 2.60 to 2.63 Å from its middle.", "nearest_atoms_Å": ["Y -1.36 0.00 1.36", "F -0.19 1.45 0.19", "F -0.19 -1.43 0.19", "F -2.76 1.30 0.07", "F -0.07 1.30 2.77", "F -2.70 1.32 2.71", "F -2.77 -1.30 0.07", "F -2.70 -1.32 2.70", "F -0.07 -1.30 2.77", "F -0.16 -1.51 -2.85", "F -0.16 1.52 -2.84", "F 2.85 1.51 0.16", "F 2.86 -1.52 0.15", "F 2.88 1.51 -2.88", "F 2.88 -1.52 -2.87"]}, "Bader_charges_and_volumes_in_HSE06": "Y +2.43 e and 11.8 Å³", "elastic_dipole_eV": {"HSE06": [5.9, 5.4, 5.9, 0.0, -0.3, 0.0], "DD-r²SCAN": [6.5, 6.1, 6.5, 0.0, -0.2, 0.0], "r²SCAN": [5.7, 5.4, 5.7, 0.0, -0.2, 0.0], "HSEsol": [6.1, 5.7, 6.1, 0.0, -0.2, 0.0]}, "relaxation_volume_Å3": {"HSE06": 11.0, "DD-r²SCAN": 10.7, "r²SCAN": 10.1, "HSEsol": 10.5}, "relaxation_volume_with_the_Fermi_level_at_the_conduction_band_Å3": {"HSE06": -1.2, "DD-r²SCAN": -0.6, "r²SCAN": -0.7, "HSEsol": -0.5}, "slopes_of_the_formation_energy": {"meV_per_%_of_biaxial_strain": {"(0 0 1), (1 0 0)": {"HSE06": -82, "DD-r²SCAN": -89, "r²SCAN": -79, "HSEsol": -84}, "(0 1 0)": {"HSE06": -90, "DD-r²SCAN": -95, "r²SCAN": -85, "HSEsol": -91}}, "meV_per_%_of_strain_under_uniaxial_stress": {"[1 1 0], [1 -1 0], [0 1 1], [0 1 -1]": {"HSE06": -21, "DD-r²SCAN": -25, "r²SCAN": -21, "HSEsol": -23}, "[1 0 -1]": {"HSE06": -28, "DD-r²SCAN": -30, "r²SCAN": -25, "HSEsol": -28}, "[1 0 1]": {"HSE06": -19, "DD-r²SCAN": -23, "r²SCAN": -20, "HSEsol": -21}}}}], "levels": [{"transition": "(0/-1)", "above_the_valence_band_eV": {"HSE06": 1.46, "r²SCAN": 0.52, "HSEsol": 1.47}, "growth_of_its_distance_from_the_valence_band_meV_per_GPa": {"HSE06": 30, "r²SCAN": 32, "HSEsol": 31}, "growth_of_its_distance_from_the_conduction_band_meV_per_GPa": {"HSE06": 46, "r²SCAN": 35, "HSEsol": 38}}], "agreement_of_the_methods": "Each of the defect's volumes and slopes has 3 to 4 methods. Of the 15 that aren't close to zero, they agree on every sign, and their range is a median 16% of the largest size. They agree on the order of the charges' volumes.", "series_in_HSE06": {"hydrostatic_pressure": {"volume_change_%": [-1.5, 0.0, 1.5], "pressure_GPa": [1.3, 0.0, -1.21], "band_gap_eV": [9.437, 9.341, 9.246], "charge_0": {"change_in_formation_energy_meV": [43, 0, -54], "mean_distance_from_Y_to_its_8_nearest_F_Å": [2.276, 2.284, 2.291], "mean_distance_from_an_empty_site_of_Ca_to_its_neighbours_Å": [2.474, 2.502, 2.531]}, "charge_-1": {"change_in_formation_energy_meV": [82, 0, -88], "mean_distance_from_Y_to_its_8_nearest_F_Å": [2.274, 2.281, 2.288], "mean_distance_from_an_empty_site_of_Ca_to_its_neighbours_Å": [2.59, 2.619, 2.647]}, "(0/-1)_above_the_valence_band_eV": [1.497, 1.457, 1.422]}, "biaxial_strain_on_(0 0 1)_unless_another_is_named": {"strain_%": [-2.0, -1.0, 0.0, 1.0, 2.0], "stress_GPa": [-3.94, -1.91, 0.0, 1.8, 3.49], "volume_change_per_unit_strain": 1.48, "band_gap_eV": [9.45, 9.402, 9.341, 9.188, 9.03], "rise_of_the_valence_top_beyond_its_mean_slope_meV": [63, 29, 0, 56, 113], "charge_0": {"plane": ["(0 1 0)", "(0 1 0)", null, "(0 0 1)", "(0 0 1)"], "change_in_formation_energy_meV": [-5, 9, 0, -110, -241], "mean_distance_from_Y_to_its_8_nearest_F_Å": [2.268, 2.276, 2.284, 2.289, 2.295], "mean_distance_from_an_empty_site_of_Ca_to_its_neighbours_Å": [2.454, 2.477, 2.502, 2.537, 2.572]}, "charge_-1": {"plane": ["(0 0 1)", "(0 0 1)", null, "(0 1 0)", "(0 1 0)"], "change_in_formation_energy_meV": [70, 45, 0, -154, -327], "mean_distance_from_Y_to_its_8_nearest_F_Å": [2.266, 2.273, 2.281, 2.287, 2.293], "mean_distance_from_an_empty_site_of_Ca_to_its_neighbours_Å": [2.563, 2.591, 2.619, 2.649, 2.681]}, "(0/-1)_above_the_valence_band_eV": [1.532, 1.494, 1.457, 1.413, 1.372]}, "uniaxial_stress_along_[1 1 0]_unless_another_is_named": {"strain_%": [-1.0, 0.0, 1.0], "stress_GPa": [-0.98, 0.0, 0.94], "volume_change_per_unit_strain": 0.38, "band_gap_eV": [9.358, 9.341, 9.302], "rise_of_the_valence_top_beyond_its_mean_slope_meV": [7, 0, 14], "charge_0": {"direction": ["[0 1 1]", null, "[1 -1 0]"], "change_in_formation_energy_meV": [1, 0, -28], "mean_distance_from_Y_to_its_8_nearest_F_Å": [2.282, 2.284, 2.287], "mean_distance_from_an_empty_site_of_Ca_to_its_neighbours_Å": [2.496, 2.502, 2.507]}, "charge_-1": {"direction": ["[1 0 1]", null, "[1 0 -1]"], "change_in_formation_energy_meV": [10, 0, -44], "mean_distance_from_Y_to_its_8_nearest_F_Å": [2.278, 2.281, 2.281], "mean_distance_from_an_empty_site_of_Ca_to_its_neighbours_Å": [2.612, 2.619, 2.628]}, "(0/-1)_above_the_valence_band_eV": [1.467, 1.457, 1.441]}}, "run_times": ["HSE06 relaxation and search for lower states of the perfect supercell, in the DFT code (120 atoms): 22 s on one H200.", "HSE06 relaxation and search for lower states, in the DFT code, 2 runs (119 atoms): 25 to 33 s each on one H100.", "HSE06 relaxations and searches for lower states under strain of the perfect supercell, in the DFT code, 6 runs (120 atoms): 34 to 66 s each on one H200.", "HSE06 relaxations and searches for lower states under strain, in the DFT code, 2 runs (119 atoms): 130 to 161 s each on one H100.", "HSE06 relaxations and searches for lower states under strain of the perfect supercell, in the DFT code (120 atoms): 7,676 s on 8 vCPUs (Intel Xeon).", "DD-r²SCAN relaxation and search for lower states of the perfect supercell, in the DFT code (120 atoms): 37 s on one H200.", "DD-r²SCAN relaxation and search for lower states, in the DFT code, 2 runs (119 atoms): 39 to 61 s each on one H100.", "r²SCAN relaxation and search for lower states of the perfect supercell, in the DFT code (120 atoms): 142 s on 8 vCPUs (AMD EPYC).", "r²SCAN relaxation and search for lower states, in the DFT code, 2 runs (119 atoms): 227 to 308 s each on 8 vCPUs (AMD EPYC 9755).", "HSEsol relaxation and search for lower states of the perfect supercell, in the DFT code (120 atoms): 39 s on one H200.", "HSEsol relaxation and search for lower states, in the DFT code, 2 runs (119 atoms): 39 to 46 s each on one H100."]}